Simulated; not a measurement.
{"series": "Thermal ALD on Ti₅Si₃(0001) from TiCpCl3", "what_changes": "the co-reactant", "about": "These values are gathered from the members' own records, and the series may have further members that aren't given here. A pair of members is compared in the methods that have both. The methods disagree on it if two put it in opposite orders, each by more than any stated margin, and it's otherwise too close to tell if one is within that margin. Signs are counted likewise. A percentage is null where the mean size is within the margin. Agreement between methods doesn't show that they're right.", "quantities": [{"quantity": "the width of the film's window of self-limited growth up to 400 °C, in K (25 for each temperature in it)", "methods_and_checks": ["Our own mean-field simulations of thermal ALD on one face of the film, every 25 °C from 50 to 650 °C, with rate constants from plane-wave DFT: rev-vdW-DF2's structures and vibrations, and each functional's single points. Doses are 10 Pa of the precursor for 2 s and 100 Pa of each co-reactant for 10 s. optB88-vdW is close kin to rev-vdW-DF2, and RPBE has no dispersion, which can give a molecule a false barrier to landing. The model has only the film's own surface and buries free carbon only where a quantity says so, so it can miss the decomposition that ends a real window. It assumes that by-products never return, so that an uphill cycle can run, that a dose of Si or B limits itself, and that just one layer of a compound film can react in a cycle, and mixes freely. It also assumes that H and a co-reactant's own species don't crowd the precursor's, though in DFT's layers they do. Many windows rest on that, so a note gives rev-vdW-DF2's value with shared crowding where it differs. Each cycle has its own list of steps, whose choice can change a carbon-bearing precursor's growth hundreds of times, and decide whether there is any. A full layer can jam, since a step's products need their whole size in it, which can give a false lack of growth. Growth can be very sensitive to those sizes: making one residue 7% smaller cut one cycle's a hundredfold, and giving fragments that differ only in H their own sizes, in place of one, moved some onsets by over 200 K, in several functionals alike. Growth counts as the film's where it's near its composition, the precursor doesn't go on depositing with its residues, and no one foreign solid stays favoured, with over one atom a nm² of its foreign elements on the face, through all the doses (in unlimited growth, the precursor's) of the last cycle, or of most of the last ones where they swing. One usually is after some dose, so a real film may be impure. Growth doesn't count as self-limited where a longer dose of the precursor, or of a co-reactant with Al or Zn, was found to raise the deposit steeply, to several layers. All four functionals put every checked deposition from a halide, a carbonyl or RuO4 too far uphill, by about half of its enthalpy's mean size, so a lack of growth, or etching, may be false even where they agree. This model missed our pass mark against published processes (70% of each outcome right, and temperatures within 50 K, better than guessing their median and 75% in order). So did an earlier version, whose cases guided its changes. It ran at its own doses, on flat faces, and is fitted to no case, but wasn't built blind to any. Growth counted, self-limited or not, at any temperature that the paper tried, unless one foreign solid stayed favoured. The figures are rev-vdW-DF2's. Its new cases are too few for a pass. Of 6 processes that grew the metal, it grew it in 3, but all of those are just old cases with one more dose. In 6 that grew an oxide or a nitride, it grew no metal, but nothing else either. For 7 precursors, its temperatures of decomposition were a mean 219 K from the published ones (42% of the absolute temperature; +162 K with its sign), or 120 K (23%; +40 K) if their carbon can become graphite, against 85 K for guessing their median. Many of the published ones are only upper bounds, and one is disputed. On the old cases, which are no test of the changes, it grew the metal in 19 of the 24 that did (RPBE in 4, and rev-vdW-DF2 in 2 if every adsorbate crowds every other), and wrongly in 3 of the 11 that didn't. It was off by 78 K (16%; +58 K) in 18 lowest reported temperatures of growth, against 47 K for guessing, and by 267 K (50%; +255 K) in 8 of decomposition, or 126 K (24%; +37 K) with graphite, against 86 K. Temperatures outside 50 to 650 °C count as those ends, and without graphite 9 of the 15 precursors didn't decompose below 650 °C. Most of the processes that grew the metal burn the ligands of Ru, Rh or Ir, and none confirms the model's growth from a chloride, or of a silicide or an aluminide. The model also missed our pass mark on published processes for Co, Cu, Ni, Pt, W and four nitrides, with no silicide or aluminide among them. They were listed beforehand, but the model was then changed after runs on closely related cycles, and a few weren't calculated. In rev-vdW-DF2 it grew the metal in 13 of 15 that did (7 if every adsorbate crowds every other, and 4 in RPBE), though two of those were only a Cu precursor's own decomposition. The count stayed at 13 until more of nitrogen's steps were added, which made it 14, but that came after these results had been seen, so the gain is no test. It grew the metal in just 2 of 12 more that had been set aside as poorer tests. It grew a conducting nitride in 2 of 10 that did, and only from 450 °C. Of 28 that gave an oxide, another nitride or nothing, it wrongly grew the conductor in 11 (4 with that crowding), and nothing in 14. With O₂ or O₃ as the only co-reactant, all 12 processes of Co, Cu, Ni and W really gave oxides, but it gave the metal in 7. It was off by a mean 122 K (23% of the absolute temperature; +89 K with its sign) in 11 lowest reported temperatures of growth, most of all on the nitrides, against 79 K for guessing their median. In 11 temperatures of decomposition, many only bounds and none on Cu or Ni, it was off by 264 K (51%; +264 K), or 135 K (26%; +84 K) with graphite, against 66 K. Those figures count as 650 °C the 2 that didn't grow below that, and the 7 that didn't decompose (1 with graphite)."], "members": [{"member": "Si2Cl6 and then H2", "note": "The precursor's carbon has no sink in the model's main runs, so any that stays shuts the face, and limits the growth by assumption. A lack of deposition by the precursor alone, or a window's upper end, is therefore no sign that it's stable. In the other limit, if its carbon can also become graphite with no barrier, which may be too easy, the precursor alone still stops up to 650 °C in rev-vdW-DF2. Other residues, or fragments that don't reach bare C, can still shut the face, so that is no sign of stability either. Up to 400 °C the film is etched as TiCl4 in only some functionals (275 to 400 °C in rev-vdW-DF2; 300 to 400 °C in optB88-vdW), so that may be their error. In rev-vdW-DF2 at 350 to 400 °C a dose converts or removes nearly all of the main solid in the one layer within reach, so with a deeper reach it might go on.", "rev-vdW-DF2": 0.0, "r²SCAN+rVV10": 0.0, "optB88-vdW": 0.0, "RPBE": 0.0}, {"member": "Si2H6", "note": "The precursor's carbon has no sink in the model's main runs, so any that stays shuts the face, and limits the growth by assumption. A lack of deposition by the precursor alone, or a window's upper end, is therefore no sign that it's stable. In the other limit, if its carbon can also become graphite with no barrier, which may be too easy, the precursor alone still stops up to 650 °C in rev-vdW-DF2. Other residues, or fragments that don't reach bare C, can still shut the face, so that is no sign of stability either.", "rev-vdW-DF2": 0.0, "r²SCAN+rVV10": 0.0, "optB88-vdW": 0.0, "RPBE": 0.0}, {"member": "Si3H8", "note": "The precursor's carbon has no sink in the model's main runs, so any that stays shuts the face, and limits the growth by assumption. A lack of deposition by the precursor alone, or a window's upper end, is therefore no sign that it's stable. In the other limit, if its carbon can also become graphite with no barrier, which may be too easy, the precursor alone still stops up to 650 °C in rev-vdW-DF2. Other residues, or fragments that don't reach bare C, can still shut the face, so that is no sign of stability either.", "rev-vdW-DF2": 0.0, "r²SCAN+rVV10": 0.0, "optB88-vdW": 0.0, "RPBE": 0.0}, {"member": "SiCl4 and then H2", "note": "The precursor's carbon has no sink in the model's main runs, so any that stays shuts the face, and limits the growth by assumption. A lack of deposition by the precursor alone, or a window's upper end, is therefore no sign that it's stable. In the other limit, if its carbon can also become graphite with no barrier, which may be too easy, the precursor alone still stops up to 650 °C in rev-vdW-DF2. Other residues, or fragments that don't reach bare C, can still shut the face, so that is no sign of stability either. ", "rev-vdW-DF2": 0.0, "r²SCAN+rVV10": 0.0, "optB88-vdW": 0.0, "RPBE": 0.0}, {"member": "SiH2Cl2", "note": "The precursor's carbon has no sink in the model's main runs, so any that stays shuts the face, and limits the growth by assumption. A lack of deposition by the precursor alone, or a window's upper end, is therefore no sign that it's stable. In the other limit, if its carbon can also become graphite with no barrier, which may be too easy, the precursor alone still stops up to 650 °C in rev-vdW-DF2. Other residues, or fragments that don't reach bare C, can still shut the face, so that is no sign of stability either. In rev-vdW-DF2 at 250 to 400 °C a dose converts or removes nearly all of the main solid in the one layer within reach, so with a deeper reach it might go on.", "rev-vdW-DF2": 0.0, "r²SCAN+rVV10": 0.0, "optB88-vdW": 0.0, "RPBE": 0.0}, {"member": "SiH2I2", "note": "The precursor's carbon has no sink in the model's main runs, so any that stays shuts the face, and limits the growth by assumption. A lack of deposition by the precursor alone, or a window's upper end, is therefore no sign that it's stable. In the other limit, if its carbon can also become graphite with no barrier, which may be too easy, the precursor alone still stops up to 650 °C in rev-vdW-DF2. Other residues, or fragments that don't reach bare C, can still shut the face, so that is no sign of stability either. Up to 400 °C the film is etched as TiI4 (which is assumed to be as volatile as TiBr4) in only some functionals (300 to 350 °C in rev-vdW-DF2; 250 to 400 °C in optB88-vdW; 200 to 325 °C in RPBE), so that may be their error.", "rev-vdW-DF2": 0.0, "r²SCAN+rVV10": 0.0, "optB88-vdW": 0.0, "RPBE": 0.0}, {"member": "SiH3CH3", "note": "The precursor's carbon has no sink in the model's main runs, so any that stays shuts the face, and limits the growth by assumption. A lack of deposition by the precursor alone, or a window's upper end, is therefore no sign that it's stable. In the other limit, if its carbon can also become graphite with no barrier, which may be too easy, the precursor alone still stops up to 650 °C in rev-vdW-DF2. Other residues, or fragments that don't reach bare C, can still shut the face, so that is no sign of stability either.", "rev-vdW-DF2": 0.0, "r²SCAN+rVV10": 0.0, "optB88-vdW": 0.0, "RPBE": 0.0}, {"member": "SiH3Cl", "note": "The precursor's carbon has no sink in the model's main runs, so any that stays shuts the face, and limits the growth by assumption. A lack of deposition by the precursor alone, or a window's upper end, is therefore no sign that it's stable. In the other limit, if its carbon can also become graphite with no barrier, which may be too easy, the precursor alone still stops up to 650 °C in rev-vdW-DF2. Other residues, or fragments that don't reach bare C, can still shut the face, so that is no sign of stability either.", "rev-vdW-DF2": 0.0, "r²SCAN+rVV10": 0.0, "optB88-vdW": 0.0, "RPBE": 0.0}, {"member": "SiH3N(CH3)2", "note": "The precursor's carbon has no sink in the model's main runs, so any that stays shuts the face, and limits the growth by assumption. A lack of deposition by the precursor alone, or a window's upper end, is therefore no sign that it's stable. In the other limit, if its carbon can also become graphite with no barrier, which may be too easy, the precursor alone still stops up to 650 °C in rev-vdW-DF2. Other residues, or fragments that don't reach bare C, can still shut the face, so that is no sign of stability either.", "rev-vdW-DF2": 0.0, "r²SCAN+rVV10": 0.0, "optB88-vdW": 0.0, "RPBE": 0.0}, {"member": "SiH4", "note": "The precursor's carbon has no sink in the model's main runs, so any that stays shuts the face, and limits the growth by assumption. A lack of deposition by the precursor alone, or a window's upper end, is therefore no sign that it's stable. In the other limit, if its carbon can also become graphite with no barrier, which may be too easy, the precursor alone still stops up to 650 °C in rev-vdW-DF2. Other residues, or fragments that don't reach bare C, can still shut the face, so that is no sign of stability either.", "rev-vdW-DF2": 0.0, "r²SCAN+rVV10": 0.0, "optB88-vdW": 0.0, "RPBE": 0.0}, {"member": "SiH4 and then H2", "note": "The precursor's carbon has no sink in the model's main runs, so any that stays shuts the face, and limits the growth by assumption. A lack of deposition by the precursor alone, or a window's upper end, is therefore no sign that it's stable. In the other limit, if its carbon can also become graphite with no barrier, which may be too easy, the precursor alone still stops up to 650 °C in rev-vdW-DF2. Other residues, or fragments that don't reach bare C, can still shut the face, so that is no sign of stability either.", "rev-vdW-DF2": 0.0, "r²SCAN+rVV10": 0.0, "optB88-vdW": 0.0, "RPBE": 0.0}, {"member": "SiHCl3 and then H2", "note": "The precursor's carbon has no sink in the model's main runs, so any that stays shuts the face, and limits the growth by assumption. A lack of deposition by the precursor alone, or a window's upper end, is therefore no sign that it's stable. In the other limit, if its carbon can also become graphite with no barrier, which may be too easy, the precursor alone still stops up to 650 °C in rev-vdW-DF2. Other residues, or fragments that don't reach bare C, can still shut the face, so that is no sign of stability either. In rev-vdW-DF2 at 300 to 400 °C a dose converts or removes nearly all of the main solid in the one layer within reach, so with a deeper reach it might go on.", "rev-vdW-DF2": 0.0, "r²SCAN+rVV10": 0.0, "optB88-vdW": 0.0, "RPBE": 0.0}], "agreement": {"margin": 25.0, "all methods but RPBE": {"on_each_member's_sign": {"agree": 0, "disagree": 0, "too_close_to_tell": 12}, "on_each_pair's_order": {"agree": 0, "disagree": 0, "too_close_to_tell": 66}}, "all methods": {"on_each_member's_sign": {"agree": 0, "disagree": 0, "too_close_to_tell": 12}, "on_each_pair's_order": {"agree": 0, "disagree": 0, "too_close_to_tell": 66}}, "r²SCAN+rVV10 against rev-vdW-DF2": {"on_each_member's_sign": {"agree": 0, "disagree": 0, "too_close_to_tell": 12}, "on_each_pair's_order": {"agree": 0, "disagree": 0, "too_close_to_tell": 66}, "mean_difference": 0.0, "mean_absolute_difference_as_percent_of_the_mean_size": null, "mean_absolute_difference_in_changes_between_members_as_percent_of_their_mean_size": null}, "optB88-vdW against rev-vdW-DF2": {"on_each_member's_sign": {"agree": 0, "disagree": 0, "too_close_to_tell": 12}, "on_each_pair's_order": {"agree": 0, "disagree": 0, "too_close_to_tell": 66}, "mean_difference": 0.0, "mean_absolute_difference_as_percent_of_the_mean_size": null, "mean_absolute_difference_in_changes_between_members_as_percent_of_their_mean_size": null}, "RPBE against rev-vdW-DF2": {"on_each_member's_sign": {"agree": 0, "disagree": 0, "too_close_to_tell": 12}, "on_each_pair's_order": {"agree": 0, "disagree": 0, "too_close_to_tell": 66}, "mean_difference": 0.0, "mean_absolute_difference_as_percent_of_the_mean_size": null, "mean_absolute_difference_in_changes_between_members_as_percent_of_their_mean_size": null}}}]}